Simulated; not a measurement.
{"formula": "Sn3O4", "space_group": "P4_2/mbc", "property": "effective masses", "method": {"name": "r²SCAN without spin–orbit coupling or phonons, as the bare bands' conductivity masses, averaged over each edge's carriers at 300 K", "program": "The DFT code and BoltzTraP2 26.3.1", "known_error": "In our tests against HSE06 with spin–orbit coupling, r²SCAN's mean masses were 8% off for the electrons of 12 semiconductors and 13% off for the holes of nine, which were mostly too light."}, "notes": ["A carrier's mass is the harmonic mean over directions.", "The distance to the next band is the least at one k-point, among the states within 0.1 eV of the edge.", "The remaining notes are on the crystal's structure and ground state.", "The gap in r²SCAN is typically 20 to 30% too narrow, by our tests."], "structure": {"cell": {"a": 8.678, "c": 6.222}, "sites": [["Sn", "4d", 0, 0.5, 0.25], ["Sn", "8h", 0.1482, 0.1657, 0], ["O", "8g", 0.3314, 0.8314, 0.25], ["O", "8h", 0.1002, 0.6246, 0]], "relaxed_in": "r²SCAN", "starting_structure": "a guess, made by putting other elements into another crystal's structure, and relaxing or resizing it with learned potentials"}, "values": {"electron_mass_mₑ": 0.35, "electron_masses_by_direction_mₑ": {"in the ab plane": 0.33, "along c": 0.4}, "electron_density_of_states_mass_mₑ": 0.34, "effective_density_of_conduction_states_at_300_K_per_cm3": 5e+18, "conduction_bottom_at": "Γ", "distance_to_the_next_conduction_band_eV": 0.31, "hole_mass_mₑ": 1.4, "hole_masses_by_direction_mₑ": {"in the ab plane": 1.4, "along c": 1.4}, "hole_density_of_states_mass_mₑ": 3.0, "effective_density_of_valence_states_at_300_K_per_cm3": 1.3e+20, "valence_top_at": "M", "distance_to_the_next_valence_band_eV": 0.0}, "ground_state": {"method": "r²SCAN", "program": "dft", "energy_above_hull_meV_per_atom": 38, "magnetic_order": "none"}, "notes_on_the_results": {"notes": ["Two bands meet at the valence top."]}, "run_times": {"this_property": ["r²SCAN single point with band energies, 6 runs (28 atoms, 24 k-points): from 8 s (bands at 24 k-points) to 54 s (bands at 127 k-points) on 16 vCPUs, summing to 3.6 min.", "r²SCAN single point with band energies (28 atoms, 24 k-points, bands at 1 k-point): 18 s on 4 vCPUs (AMD EPYC).", "BoltzTraP2, band interpolation and Boltzmann transport (28 atoms, 6 bands, 610 irreducible k-points): 18 s on 4 vCPUs (AMD EPYC).", "Together these used 60 vCPU-minutes."]}}